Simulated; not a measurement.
{"title": "Ga dissolved in Ti₂AlC", "series": ["Ga in conducting carbides, between the sites", "Ga in conducting carbides, on a metal's site", "Ga in conducting carbides, on a non-metal's site", "Guests in Ti₂AlC, between the sites", "Guests in Ti₂AlC, on the Al site", "Guests in Ti₂AlC, on the C site", "Guests in Ti₂AlC, on the Ti site"], "method": "Plane-wave PAW DFT in our DFT code, in a neutral periodic cell of the ideal crystal, of fixed size, at 0 K, with no zero-point energy or spin–orbit coupling. The learned potential PET-OMat-S 1.0 proposed starting structures, and gives none of the values. r²SCAN relaxed them with quicker settings: a 2×2×2 k-mesh, a smearing of 0.2 eV, coarser grids, larger cores for a host's late metals, and plane waves that fade out around 390 eV. r²SCAN's energies are single points at those structures, on a 6×6×5 mesh (interpolated from a coarser one) with that cutoff at 390 eV and a search for lower electronic and magnetic states, and are extrapolated from a smearing of 0.1 eV to none. PBEsol, RPBE and optB86b-vdW gave single points on the coarse mesh, with spin only where r²SCAN has moments and with those structures stretched to each one's own lattice, and take r²SCAN's correction for the mesh. As a second code, VASP repeated r²SCAN's single points on the coarse mesh, at 600 eV and with its own PAW datasets, and takes the same correction. It's left out where its run seems to have lost the guest's moment, or didn't converge.", "definitions": "A solution energy is that of putting one guest atom in the crystal, and is positive where that costs energy. The guest comes from orthorhombic (α) Ga. A removed host atom joins its own pure element (hexagonal close-packed Ti; face-centred cubic Al; diamond), so energies for different sites aren't for one equilibrium. A relaxation volume is by how much the defect would swell the crystal at a fixed shape (which the bulk modulus also assumes), from the cell's pressure. The strain energy is roughly what that swelling would take off the solution energy, and hasn't been taken off.", "known_errors": "These solution energies haven't been checked against measurements. In tests, a final mesh 1.6 times as dense moved 9 solution energies by 0.03 eV on average (0.9% of their size, and 0.06 eV at most). Cells of twice the size moved 15 solution energies by 0.05 eV on average (1.4% of their size, and 0.19 eV at most). VASP in our DFT code's place moved 9 solution energies by 0.01 eV on average (0.3% of their size, and 0.03 eV at most).", "host": {"name": "Ti₂AlC", "structure": "layered MAX phase", "space_group": "P6_3/mmc (194)", "r²SCAN lattice constants, Å": [3.055, 3.055, 13.717], "r²SCAN bulk modulus, GPa": 147, "supercell": "128 sites, at least 12.22 Å from their images", "formation energy, eV per atom": {"r²SCAN": -0.83, "PBEsol": -0.77, "RPBE": -0.74, "optB86b-vdW": -0.77, "r²SCAN in VASP": -0.83}, "r²SCAN mean Bader charges, e": {"Ti": 1.45, "Al": -0.82, "C": -2.07}}, "sites": {"on the Ti site": {"solution energy, eV": {"against pure Ti": {"r²SCAN": 3.05, "PBEsol": 2.93, "RPBE": 2.93, "optB86b-vdW": 2.95, "r²SCAN in VASP": 3.07}}, "agreement": "r²SCAN, PBEsol, RPBE and optB86b-vdW put it from 2.93 to 3.05 eV, a spread of 4% of r²SCAN's value.", "in r²SCAN": {"guest's nearest atoms' distances, Å": {"C": [2.2, 2.2, 2.21]}, "guest's Bader charge, e": 0.4, "guest's Bader volume, Å³": 14.8, "guest's moment, μB": 0.0, "relaxation volume, Å³": -1.2, "those distances in the perfect crystal, Å": {"C": [2.1, 2.1, 2.1]}, "guest's distance from the site, Å": 0.08, "largest move of a host atom, Å": 0.06, "strain energy of the fixed cell, eV": 0.0, "atoms around the guest (x y z from it, Å)": "C 1.56 -0.90 1.27; C -1.56 -0.90 1.27; C 0.00 1.81 1.27; Al -1.57 0.91 -2.23; Al 1.57 0.91 -2.23; Al 0.00 -1.82 -2.23; Ti 0.00 -1.74 2.36; Ti -1.51 0.87 2.37; Ti 1.51 0.87 2.37; Ti -1.52 -2.63 0.08; Ti 1.52 -2.63 0.08; Ti 3.05 0.00 0.08; Ti -3.05 0.00 0.08; Ti 1.52 2.64 0.08; Ti -1.52 2.64 0.08"}}, "on the Al site": {"solution energy, eV": {"against pure Al": {"r²SCAN": -0.19, "PBEsol": -0.25, "RPBE": -0.17, "optB86b-vdW": -0.21, "r²SCAN in VASP": -0.2}}, "agreement": "r²SCAN, PBEsol, RPBE and optB86b-vdW put it from -0.25 to -0.17 eV, a spread of 42% of r²SCAN's value.", "in r²SCAN": {"guest's nearest atoms' distances, Å": {"Ti": [2.87, 2.87, 2.87, 2.87, 2.88, 2.88], "Al": [3.07, 3.08, 3.08, 3.08, 3.08, 3.08]}, "guest's Bader charge, e": -1.14, "guest's Bader volume, Å³": 23.6, "guest's moment, μB": 0.0, "relaxation volume, Å³": -0.8, "those distances in the perfect crystal, Å": {"Ti": [2.89, 2.89, 2.89, 2.89, 2.89, 2.89], "Al": [3.05, 3.05, 3.05, 3.05, 3.05, 3.05]}, "guest's distance from the site, Å": 0.0, "largest move of a host atom, Å": 0.02, "strain energy of the fixed cell, eV": 0.0, "atoms around the guest (x y z from it, Å)": "Ti 1.53 -0.88 -2.27; Ti 1.53 -0.88 2.27; Ti -1.53 -0.88 -2.27; Ti -1.53 -0.88 2.27; Ti 0.00 1.77 -2.27; Ti 0.00 1.77 2.27; Al 1.53 -2.67 0.00; Al 1.54 2.66 0.00; Al 3.08 0.01 0.00; Al -3.08 0.01 0.00; Al -1.53 -2.67 0.00; Al -1.54 2.66 0.00"}}, "on the C site": {"solution energy, eV": {"against pure C": {"r²SCAN": 5.07, "PBEsol": 4.81, "RPBE": 4.83, "optB86b-vdW": 4.8, "r²SCAN in VASP": 5.06}}, "agreement": "r²SCAN, PBEsol, RPBE and optB86b-vdW put it from 4.80 to 5.07 eV, a spread of 5% of r²SCAN's value.", "in r²SCAN": {"guest's nearest atoms' distances, Å": {"Ti": [2.35, 2.35, 2.36, 2.36, 2.36, 2.36]}, "guest's Bader charge, e": -1.32, "guest's Bader volume, Å³": 18.6, "guest's moment, μB": 0.0, "relaxation volume, Å³": 16.7, "those distances in the perfect crystal, Å": {"Ti": [2.1, 2.1, 2.1, 2.1, 2.1, 2.1]}, "guest's distance from the site, Å": 0.0, "largest move of a host atom, Å": 0.25, "strain energy of the fixed cell, eV": 0.07, "atoms around the guest (x y z from it, Å)": "Ti 0.00 -1.99 -1.26; Ti 0.00 1.99 1.26; Ti 1.72 0.99 -1.26; Ti -1.72 0.99 -1.26; Ti 1.72 -0.99 1.26; Ti -1.72 -0.99 1.26; C -1.54 -2.67 0.00; C 1.54 -2.67 0.00; C -1.54 2.67 0.00; C 1.54 2.67 0.00; C -3.09 0.00 0.00; C 3.09 0.00 0.00"}}, "added, as an interstitial": {"solution energy, eV": {"r²SCAN": 0.24, "PBEsol": 0.25, "RPBE": 0.44, "optB86b-vdW": 0.29, "r²SCAN in VASP": 0.21}, "agreement": "r²SCAN, PBEsol, RPBE and optB86b-vdW put it from 0.24 to 0.44 eV, a spread of 83% of r²SCAN's value.", "in r²SCAN": {"form": "The guest lies off the sites, 1.76 Å from the nearest. Empty or shared site: Al (1.8 Å from the guest). An atom of Al lies off the sites, 2.36 Å from the guest.", "guest's nearest atoms' distances, Å": {"Al": [2.36, 2.36, 2.36], "Ti": [2.84, 2.84, 2.85, 2.85, 2.85, 2.85]}, "guest's Bader charge, e": -2.17, "guest's Bader volume, Å³": 25.2, "guest's moment, μB": 0.0, "relaxation volume, Å³": 10.5, "atoms around the guest (x y z from it, Å)": "Al -2.20 0.84 0.00; Al 0.41 -2.33 0.00; Al 1.82 1.51 0.00; Ti 1.53 -0.87 2.23; Ti 1.53 -0.87 -2.23; Ti -1.53 -0.89 2.23; Ti -1.52 -0.89 -2.23; Ti -0.01 1.77 -2.23; Ti -0.01 1.77 2.23; C 0.00 0.01 3.40; C 0.00 0.01 -3.40", "strain energy of the fixed cell, eV": 0.03}}}, "run_times": ["r²SCAN relaxation of the perfect supercell, in our DFT code (128 atoms): 74 s on 16 vCPUs (AMD EPYC).", "r²SCAN single points at the full cutoff, on the fine mesh with a search for lower electronic states, and on the coarse mesh, in our DFT code (128 atoms): 352 s on 32 vCPUs (AMD EPYC).", "single points in PBEsol, RPBE, optB86b-vdW, in our DFT code (128 atoms): 175 s on 8 vCPUs (AMD EPYC).", "relaxations of a reference crystal or molecule in each functional, in our DFT code, 10 runs (1 to 8 atoms): 4 to 217 s each on 8 vCPUs (AMD EPYC, Intel Xeon).", "a search for single sites' forms with the learned potential PET-OMat-S 1.0, which only proposes structures, 3 runs (128 atoms): 73 to 179 s each on 4 vCPUs (AMD EPYC).", "r²SCAN relaxations of one site, in our DFT code, 3 runs (128 atoms): 110 to 136 s each on 8 vCPUs (Intel Xeon 6975P-C).", "r²SCAN single points at the full cutoff, on the fine mesh with a search for lower electronic states, and on the coarse mesh, in our DFT code, 9 runs (128 to 129 atoms): 30 to 43 s each on one H100.", "single points in PBEsol, RPBE, optB86b-vdW, in our DFT code, 4 runs (128 to 129 atoms): 11 to 44 s each on one H100.", "a search for forms and paths with the learned potential PET-OMat-S 1.0, which only proposes structures (129 atoms): 1,724 s on 8 vCPUs (AMD EPYC).", "a stretch of the search for the lowest path, which is many r²SCAN relaxations and elastic bands, in our DFT code (129 atoms): 287 s on one H100."]}